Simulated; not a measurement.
{"series": "Paramagnetic Fe as an interstitial, at the charge 0, with S = 1", "what_changes": "the host or the site, and with them perhaps the atom that holds the spin", "about": "These values are gathered from the members' own records, and the series may have further members that aren't given here. A pair of members is compared in the methods that have both. The methods disagree on it if two put it in opposite orders, each by more than any stated margin, and it's otherwise too close to tell if one is within that margin. Signs are counted likewise. A percentage is null where the mean size is within the margin. Agreement between methods doesn't show that they're right.", "quantities": [{"quantity": "the isotropic hyperfine coupling of ⁵⁷Fe, in MHz", "methods_and_checks": ["These are calculated by DFT in VASP, in HSE06, a dielectric-dependent PBE0, r²SCAN and PBEsol, all at HSE06's static structure, with no spin–orbit coupling. Even in the hybrids, a small isotropic part can be off by tens of per cent or more for that reason, as each record's tests on radicals show. Each cell has one k-point. For the same spin density a coupling goes as 1/S. Against measured couplings, HSE06's median error in size was 7% for nuclei other than transition-metal guests' own, which passed our check, and 39% for those, which missed it: d³ and d⁵ ions were too small, and the d⁷ and d⁸ ions of Co, Ni and Cu too large."], "members": [{"member": "Fe_i(0) in 4H-SiC", "HSE06": -13.1, "DD-PBE0": -12.1, "PBEsol": -10.4}, {"member": "Fe_i(0) in SiGe, ordered as zinc blende (the real alloy is random)", "HSE06": -21.3, "DD-PBE0": -16.7, "PBEsol": -14.9}, {"member": "Fe_i(0) in monoclinic HfO₂", "HSE06": -41.8, "DD-PBE0": -38.8, "PBEsol": -11.5}, {"member": "Fe_i(0) in silicon", "HSE06": -21.3, "DD-PBE0": -16.9, "PBEsol": -14.6}, {"member": "Fe_i(0) in α-Al₂O₃", "HSE06": -31.9, "DD-PBE0": -33.7}, {"member": "Fe_i(0) in β-Si₃N₄", "HSE06": -83.9, "DD-PBE0": -83.5, "PBEsol": -49.2}]}, {"quantity": "the net spin in the space that is nearer to the guest than to any other atom, in electrons", "methods_and_checks": ["These are calculated by DFT in VASP, in HSE06, a dielectric-dependent PBE0, r²SCAN and PBEsol, all at HSE06's static structure, with no spin–orbit coupling. Even in the hybrids, a small isotropic part can be off by tens of per cent or more for that reason, as each record's tests on radicals show. Each cell has one k-point. For the same spin density a coupling goes as 1/S. Against measured couplings, HSE06's median error in size was 7% for nuclei other than transition-metal guests' own, which passed our check, and 39% for those, which missed it: d³ and d⁵ ions were too small, and the d⁷ and d⁸ ions of Co, Ni and Cu too large."], "members": [{"member": "Fe_i(0) in 4H-SiC", "HSE06": 1.678, "DD-PBE0": 1.555, "r²SCAN": 1.504, "PBEsol": 1.299}, {"member": "Fe_i(0) in SiGe, ordered as zinc blende (the real alloy is random)", "HSE06": 2.326, "DD-PBE0": 2.099, "r²SCAN": 2.166, "PBEsol": 1.956}, {"member": "Fe_i(0) in monoclinic HfO₂", "HSE06": 2.58, "DD-PBE0": 2.534, "r²SCAN": 2.403, "PBEsol": 2.12}, {"member": "Fe_i(0) in silicon", "HSE06": 2.316, "DD-PBE0": 2.061, "r²SCAN": 2.107, "PBEsol": 1.862}, {"member": "Fe_i(0) in α-Al₂O₃", "HSE06": 1.961, "DD-PBE0": 1.978, "r²SCAN": 1.918, "PBEsol": 1.881}, {"member": "Fe_i(0) in β-Si₃N₄", "HSE06": 2.266, "DD-PBE0": 2.26, "r²SCAN": 2.188, "PBEsol": 2.151}], "agreement": {"margin": 0.02, "all methods": {"on_each_member's_sign": {"agree": 6, "disagree": 0}, "on_each_pair's_order": {"agree": 10, "disagree": 3, "too_close_to_tell": 2}}, "DD-PBE0 against HSE06": {"on_each_member's_sign": {"agree": 6, "disagree": 0}, "on_each_pair's_order": {"agree": 12, "disagree": 2, "too_close_to_tell": 1}, "mean_difference": -0.107, "mean_absolute_difference_as_percent_of_the_mean_size": 5.1, "mean_absolute_difference_in_changes_between_members_as_percent_of_their_mean_size": 37.1}, "r²SCAN against HSE06": {"on_each_member's_sign": {"agree": 6, "disagree": 0}, "on_each_pair's_order": {"agree": 12, "disagree": 2, "too_close_to_tell": 1}, "mean_difference": -0.14, "mean_absolute_difference_as_percent_of_the_mean_size": 6.4, "mean_absolute_difference_in_changes_between_members_as_percent_of_their_mean_size": 20.2}, "PBEsol against HSE06": {"on_each_member's_sign": {"agree": 6, "disagree": 0}, "on_each_pair's_order": {"agree": 10, "disagree": 3, "too_close_to_tell": 2}, "mean_difference": -0.31, "mean_absolute_difference_as_percent_of_the_mean_size": 14.2, "mean_absolute_difference_in_changes_between_members_as_percent_of_their_mean_size": 51.7}}}]}